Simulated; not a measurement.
{"material": "P6₃/mmc WS₂(0001) on P6₃mc ZnO(0001)A", "family": "junctions of semiconductors and insulators", "design": {"substrate": "ZnO", "film": "WS2", "fit": 1}, "method": "One abrupt interface between two stoichiometric slabs in vacuum, at 0 K, with the film strained to the substrate. Each crystal was relaxed beforehand in r²SCAN+rVV10 in VASP. The learned potential PET-MAD ranked its faces and endings, and with D3 chose the arrangement, and but for a ferromagnet set the film's thinning and inner displacements and each slab's far face, which DFT holds as they are. r²SCAN+rVV10 in our DFT code (PAW, 480 eV, dipole correction) relaxed up to 6 Å on each side of the interface, and the same atoms of each slab alone, for up to three pairs of endings. The values are those of the pair with the highest work of separation less what its two cuts cost in the potential. Band edges are those of the unstrained bulk crystals in HSE06, plus any spin–orbit shift from r²SCAN in VASP, lined up by the atoms' potentials in each slab's middle, and followed to the interface along any field there.", "check_against_measurements": {"summary": "The valence offsets were compared with published measurements on 103 pairs, whatever face was measured, and the conduction offsets on 40, many of them derived from measured gaps. They were 0.91 and 0.93 eV off (root mean square). Half of the valence offsets were within 0.38 eV, but 19 missed by over 1 eV, and the worst by 3.9 eV. Sorted afterwards, those with a face that is said to be made neutral by a partly filled plane, or with a warning of a field, did no better than predicting no change, and those with a gap of over 6 eV were about 1.2 eV off. The work and the dipole are unchecked. About a fifth of the library was added after this comparison: most of its magnets, ordered alloys and semimetals, every crystal of over 24 atoms, and those with Pr, Nd or a noble gas.", "properties": {"valence offset": {"bar": "missed, with a mean error in a change of 0.92 eV, against a bar of 0.35 and 1.76 for predicting no change", "least_change_taken_as_resolved": "0.95 eV"}, "conduction offset": {"bar": "missed, with a mean error in a change of 0.70 eV, against a bar of 0.35 and 1.42 for predicting no change", "least_change_taken_as_resolved": "0.95 eV"}}}, "known_limit": "Where a line on other endings gives only their values, their warnings weren't printed. Such an ending may have a field, charge in its bands, next to no gap or rearranged atoms, as about half of those in a test of junctions did.", "warnings": ["Nothing tests whether the two crystals would react, or whether this interface could be grown. Other faces, endings or oxygen contents can give very different values."], "caution": "Some of these results are doubtful; see the notes after them.", "substrate": {"formula": "ZnO", "space_group": "P6_3mc", "lattice_lengths_A": [3.232, 3.232, 5.202], "face": "(0001)A", "cells_in_the_ending": 4, "outer_planes_before_relaxing": "Zn₃, O₄ at 0.6 Å, Zn₄ at 2.6 Å", "hse06_gap_eV": 2.52, "spin_orbit_coupling_included": true, "bare_ionisation_energy_eV": 6.13, "bare_electron_affinity_eV": 3.61}, "film": {"formula": "WS2", "space_group": "P6_3/mmc", "lattice_lengths_A": [3.167, 3.167, 12.419], "face": "(0001)", "cells_in_the_ending": 1, "outer_planes_before_relaxing": "S, W at 1.6 Å", "hse06_gap_eV": 1.5, "spin_orbit_coupling_included": true, "bare_ionisation_energy_eV": 5.57, "bare_electron_affinity_eV": 4.06}, "fit": "4 cells of WS₂(0001) on 4 of ZnO(0001)A, with [1-210] along [11-20], in 36.2 Å² and 120 atoms; the film is strained by +2.0% and +2.0% in the plane and −0.6% along its normal", "values": {"valence_offset_eV": 0.02, "conduction_offset_eV": -1.0, "work_of_separation_J_per_m2": 0.58, "shortest_distance_across_A": 2.62, "interface_dipole_eV": -0.55, "alignment": "between types I and II, as the two valence edges are nearly level"}, "standard_errors": {"valence_offset_eV": 0.13, "conduction_offset_eV": 0.13}, "definitions": {"valence_offset_eV": "The film's valence edge less the substrate's.", "conduction_offset_eV": "The film's conduction edge less the substrate's.", "work_of_separation_J_per_m2": "The energy to part the interface into two relaxed slabs, with the film still strained.", "shortest_distance_across_A": "The shortest distance between an atom of the substrate and one of the film.", "interface_dipole_eV": "How far joining raises the film's levels against the substrate's, from where a common vacuum level puts them.", "standard_errors": "Rough allowances for tied endings, a field in a slab or charge in r²SCAN's bands. They aren't statistical, and leave out the method's own error."}, "search": ["the learned potential PET-MAD, with D3's dispersion, relaxed 32 placings of 2 pairs of endings, and has a work of separation of 0.71 J/m² for this one", "ZnO(0001)A is made neutral by a partly filled outer plane, and ends, before relaxing and in 4 cells of its face, in Zn₃, O₄ at 0.6 Å, Zn₄ at 2.6 Å", "WS₂ ends, before relaxing and in one cell of its face, in S, W at 1.6 Å"], "other_endings": ["in the same DFT with ZnO ending in O, Zn₄ at 2.0 Å, O₄ at 2.6 Å, which ranks 0.58 J/m² behind: valence offset +1.95 eV, conduction offset +0.94 eV, dipole +0.10 eV and work of separation 0.03 J/m²"], "bonding": "shortest distance across 2.62 Å (S–Zn, the film's atom first); contacts within 1.17 times their covalent radii and 0.7 Å of both atoms' shortest: S–Zn 8.3 per nm² at 2.62 Å", "structure": {"cell_A": [[6.464, 0.0, 0.0], [-3.232, 5.598, 0.0], [0.0, 0.0, 60.48]], "symbols": "Zn O O O O Zn Zn Zn Zn O O O O Zn Zn Zn Zn O O O O Zn Zn Zn Zn O O O O Zn Zn Zn Zn O O O O Zn Zn Zn Zn O O O O Zn Zn Zn Zn O O O O Zn Zn Zn Zn O O O O Zn Zn Zn Zn O O O O Zn Zn Zn S W S S W S S W S S W S S W S S W S S W S S W S S W S S W S S W S S W S S W S S W S S W S S W S", "substrate_atoms": 72, "positions_from_the_learned_potential_A": [[-1.61, 2.81, 7.15], [4.85, 1.05, 7.98], [3.32, 3.68, 7.98], [1.62, 0.94, 8.06], [-0.1, 3.69, 7.98], [1.62, 4.67, 8.38], [3.12, 1.81, 8.76], [-1.62, 4.8, 8.76], [0.11, 1.8, 8.76], [1.62, 4.66, 10.46], [3.23, 1.87, 10.7], [-1.62, 4.66, 10.7], [-0.01, 1.87, 10.7], [4.85, 0.89, 11.25], [3.19, 3.75, 11.25], [1.61, 0.93, 11.29], [0.04, 3.75, 11.25], [4.85, 0.93, 13.24], [3.23, 3.73, 13.24], [1.62, 0.93, 13.24], [-0.0, 3.73, 13.24], [1.62, 4.66, 13.86], [3.23, 1.87, 13.86], [-1.62, 4.66, 13.86], [-0.0, 1.87, 13.86], [1.62, 4.66, 15.84], [3.23, 1.87, 15.84], [-1.62, 4.66, 15.84], [-0.0, 1.87, 15.84], [4.85, 0.93, 16.46], [3.23, 3.73, 16.46], [1.62, 0.93, 16.46], [-0.0, 3.73, 16.46], [4.85, 0.93, 18.44], [3.23, 3.73, 18.44], [1.62, 0.93, 18.44], [-0.0, 3.73, 18.44], [1.62, 4.66, 19.06], [3.23, 1.87, 19.06], [-1.62, 4.66, 19.06], [-0.0, 1.87, 19.06], [1.62, 4.66, 21.04], [3.23, 1.87, 21.04], [-1.62, 4.66, 21.04], [-0.0, 1.87, 21.04], [4.85, 0.93, 21.66], [3.23, 3.73, 21.66], [1.62, 0.93, 21.66], [-0.0, 3.73, 21.66], [4.85, 0.93, 23.64], [3.23, 3.73, 23.64], [1.62, 0.93, 23.64], [-0.0, 3.73, 23.64], [1.62, 4.66, 24.27], [3.23, 1.87, 24.27], [-1.62, 4.66, 24.27], [-0.0, 1.87, 24.27], [1.62, 4.67, 26.2], [3.24, 1.87, 26.23], [-1.61, 4.66, 26.23], [-0.0, 1.87, 26.23], [4.85, 0.89, 26.92], [3.2, 3.76, 26.92], [1.62, 0.93, 26.8], [0.04, 3.75, 26.92], [4.84, 0.96, 28.84], [3.25, 3.73, 28.84], [1.61, 0.93, 28.82], [-0.01, 3.72, 28.84], [3.25, 1.89, 29.21], [-1.61, 4.63, 29.21], [-0.03, 1.88, 29.21], [1.61, 2.81, 53.33], [1.61, 4.67, 51.79], [1.61, 2.81, 50.24], [1.61, 4.67, 47.19], [1.61, 2.81, 45.64], [1.61, 4.67, 44.1], [1.61, 2.8, 41.01], [1.61, 4.67, 39.47], [1.61, 2.8, 37.92], [1.61, 4.67, 34.9], [1.61, 2.83, 33.34], [1.61, 4.67, 31.77], [-0.0, 0.01, 53.33], [-0.0, 1.87, 51.79], [6.46, 0.01, 50.24], [-0.0, 1.87, 47.19], [-0.0, 0.01, 45.64], [-0.0, 1.87, 44.1], [6.46, 0.01, 41.01], [-0.0, 1.87, 39.47], [6.46, 0.01, 37.92], [-0.01, 1.87, 34.88], [3.21, 5.6, 33.34], [-0.0, 1.87, 31.81], [-1.62, 2.81, 53.33], [-1.62, 4.67, 51.79], [4.84, 2.81, 50.24], [-1.62, 4.67, 47.19], [-1.62, 2.81, 45.64], [-1.62, 4.67, 44.1], [4.84, 2.8, 41.01], [-1.62, 4.67, 39.47], [4.84, 2.8, 37.92], [-1.62, 4.67, 34.88], [4.84, 2.81, 33.34], [-1.62, 4.67, 31.81], [3.23, 0.01, 53.33], [3.23, 1.87, 51.79], [3.23, 0.01, 50.24], [3.23, 1.87, 47.19], [3.23, 0.01, 45.64], [3.23, 1.87, 44.1], [3.23, 0.01, 41.01], [3.23, 1.87, 39.47], [3.23, 0.01, 37.92], [3.22, 1.87, 34.88], [0.01, 5.59, 33.34], [3.22, 1.87, 31.82]], "relaxed_positions_A": [[-1.61, 2.81, 7.15], [4.85, 1.05, 7.98], [3.32, 3.68, 7.98], [1.62, 0.94, 8.06], [-0.1, 3.69, 7.98], [1.62, 4.67, 8.38], [3.12, 1.81, 8.76], [-1.62, 4.8, 8.76], [0.11, 1.8, 8.76], [1.62, 4.66, 10.46], [3.23, 1.87, 10.7], [-1.62, 4.66, 10.7], [-0.01, 1.87, 10.7], [4.85, 0.89, 11.25], [3.19, 3.75, 11.25], [1.61, 0.93, 11.29], [0.04, 3.75, 11.25], [4.85, 0.93, 13.24], [3.23, 3.73, 13.24], [1.62, 0.93, 13.24], [0.0, 3.73, 13.24], [1.62, 4.66, 13.86], [3.23, 1.87, 13.86], [-1.62, 4.66, 13.86], [0.0, 1.87, 13.86], [1.62, 4.66, 15.84], [3.23, 1.87, 15.84], [-1.62, 4.66, 15.84], [0.0, 1.87, 15.84], [4.85, 0.93, 16.46], [3.23, 3.73, 16.46], [1.62, 0.93, 16.46], [0.0, 3.73, 16.46], [4.85, 0.93, 18.44], [3.23, 3.73, 18.44], [1.62, 0.93, 18.44], [0.0, 3.73, 18.44], [1.62, 4.66, 19.06], [3.23, 1.87, 19.06], [-1.62, 4.66, 19.06], [0.0, 1.87, 19.06], [1.62, 4.66, 21.04], [3.23, 1.87, 21.04], [-1.62, 4.66, 21.04], [0.0, 1.87, 21.04], [4.85, 0.93, 21.66], [3.23, 3.73, 21.66], [1.62, 0.93, 21.66], [0.0, 3.73, 21.66], [4.85, 0.93, 23.64], [3.23, 3.73, 23.64], [1.62, 0.93, 23.64], [0.0, 3.73, 23.64], [1.62, 4.66, 24.27], [3.23, 1.87, 24.27], [-1.62, 4.66, 24.27], [0.0, 1.87, 24.27], [1.62, 4.67, 26.2], [3.24, 1.87, 26.24], [-1.62, 4.66, 26.24], [-0.01, 1.87, 26.24], [4.85, 0.89, 26.91], [3.19, 3.76, 26.91], [1.62, 0.93, 26.78], [0.04, 3.76, 26.91], [4.85, 0.94, 28.85], [3.23, 3.74, 28.85], [1.62, 0.93, 28.82], [-0.0, 3.73, 28.85], [3.26, 1.89, 29.16], [-1.62, 4.63, 29.16], [-0.03, 1.88, 29.16], [1.61, 2.81, 53.37], [1.61, 4.67, 51.82], [1.61, 2.81, 50.28], [1.61, 4.67, 47.22], [1.61, 2.81, 45.68], [1.61, 4.67, 44.13], [1.61, 2.8, 41.05], [1.61, 4.67, 39.5], [1.61, 2.8, 37.96], [1.61, 4.67, 34.85], [1.61, 2.82, 33.3], [1.61, 4.67, 31.73], [-0.0, 0.01, 53.37], [-0.0, 1.87, 51.82], [6.46, 0.01, 50.28], [-0.0, 1.87, 47.22], [-0.0, 0.01, 45.68], [-0.0, 1.87, 44.13], [6.46, 0.01, 41.05], [-0.0, 1.87, 39.5], [6.46, 0.01, 37.96], [-0.01, 1.87, 34.84], [3.21, 5.6, 33.3], [-0.0, 1.87, 31.77], [-1.62, 2.81, 53.37], [-1.62, 4.67, 51.82], [4.84, 2.81, 50.28], [-1.62, 4.67, 47.22], [-1.62, 2.81, 45.68], [-1.62, 4.67, 44.13], [4.84, 2.8, 41.05], [-1.62, 4.67, 39.5], [4.84, 2.8, 37.96], [-1.62, 4.67, 34.84], [4.84, 2.81, 33.3], [-1.62, 4.67, 31.77], [3.23, 0.01, 53.37], [3.23, 1.87, 51.82], [3.23, 0.01, 50.28], [3.23, 1.87, 47.22], [3.23, 0.01, 45.68], [3.23, 1.87, 44.13], [3.23, 0.01, 41.05], [3.23, 1.87, 39.5], [3.23, 0.01, 37.96], [3.23, 1.87, 34.84], [0.01, 5.6, 33.3], [3.22, 1.87, 31.77]], "largest_force_eV_per_A": 0.014}, "notes_on_the_results": {"warnings": ["The slab of ZnO carries a field, by which its levels are put 0.87 eV higher at the interface than in its middle. The values are less sure for that.", "Alone, the slab of ZnO has states deep in its gap, as a face that isn't fully reconstructed does. Its bare levels, the dipole and the work may therefore be far from a real surface's."]}, "run_times": ["structure search with the learned potential PET-MAD and D3 (120 atoms): 264 s on 16 vCPUs (AMD EPYC).", "r²SCAN+rVV10 potentials and edges of a bulk crystal in our DFT code, 2 runs (4 to 6 atoms): 4 to 7 s each on 16 vCPUs (AMD EPYC).", "HSE06 band edges of a bulk crystal in our DFT code, 2 runs (4 to 6 atoms): 10 to 13 s each on 16 vCPUs (AMD EPYC, Intel Xeon).", "r²SCAN+rVV10 relaxation of a slab in our DFT code, 5 runs (48 to 120 atoms): 55 to 867 s each on 16 vCPUs (AMD EPYC, Intel Xeon).", "r²SCAN+rVV10 single point of a slab in our DFT code, 5 runs (48 to 120 atoms): 35 to 133 s each on 16 vCPUs (AMD EPYC, Intel Xeon)."]}